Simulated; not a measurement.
{"property": "nucleation of a metal on a surface: a small cluster, flat against heaped", "metal": "Mo", "atoms": 3, "substrate": "bare TiN(100)", "series": ["Mo clusters on bare TiN(100), by the number of atoms", "Clusters of 3 atoms on bare TiN(100), by the metal", "Clusters of 3 Mo atoms, by the substrate"], "slab": "The slab was cut from the bulk crystal, with 4 atomic layers. The lowest 2 are held at the bulk's places. Its cell has 104 atoms. ", "method": "Plane-wave PAW DFT, with a dipole correction, a 3×3 k-mesh and 0.15 eV of Gaussian smearing, from which the energies are extrapolated to none. r²SCAN+rVV10 (cutoff 510 eV) chose the structures. RPBE (510 eV) and PBEsol (510 eV) relaxed those again wherever they give a value, with no wider search. All are on r²SCAN+rVV10's lattice. In the DFT code each final energy had a search for lower electronic states with collinear spins, which doesn't try every magnetic order. There is no spin–orbit, zero-point or thermal term, and no vibrations were calculated. The free atom is in each method's lowest state, which needn't be the real atom's.", "search": "The learned potentials PET-MAD-S v1.6.0 and PET-OMat-S v1.0.0 (with D3) and a third one relaxed 370 random, grown and altered starts, and any that split or came within 4.3 Å of its periodic image was dropped. r²SCAN+rVV10 at 450 eV on a 2×2 k-mesh shifted off Γ began to relax 8 of their low structures, and went on with 2, of which 1 had the full settings. A potential also chose some of the relaxations' steps, but every structure here ends on DFT's own forces (at most 0.06 eV/Å, or 0.08 in the other relaxed methods).", "definitions": "A cluster is heaped if an atom sits on top of others, or stands over 1.2 Å above one and clearly further from the slab, so an upright one counts. Any other is called flat, and can be tilted, puckered or even three-dimensional. Either may be a saddle. One under which a bond of the slab has parted counts apart, as reacted. Reactions, alloying and defects weren't searched for. But for their difference, the energies are of the lower of flat and heaped, and a positive binding is a gain.", "known_errors": "This method missed our own marks against measurements. In r²SCAN+rVV10, dimers' binding on metals had a median error of 47% (0.09 eV; always guessing the measured median gives 34%), too strong in 6 of 14, with the right sign in 10 of 11 changes over 0.1 eV. Lone atoms' binding, nearly all on metals, had a median error of 26% (0.53 eV; always guessing the measured median gives 15%), too strong in 21 of 26, with the right sign in 48 of 62 changes over 0.1 eV. Whether the flat cluster of six is the lower gave the observed wetting in 50 of 59 pairs, and wrongly said 'wets' in 9 and 'does not wet' in 0, while guessing that metals alone are wetted gets 50. No nitride, silica or passivated face was among these. A search of twice the effort from another seed, on 25 random pairs of this sort, ended over 0.1 eV lower for 8 of 129 structures and as much higher for 1 (by at most 1.2 eV, or 11% of that one's binding against free atoms). It found 6 forms that the first hadn't, and missed 3. With a denser mesh (and a metal one layer thicker) or a wider sheet, the binding per atom of 12 clusters of four against free atoms moved by at most 0.09 eV (2%). Heaped less flat moved by at most 0.11 eV (10% of its mean size), but for one case whose new search missed the lowest heap, by 2.0 eV.", "energies_eV": {"binding per atom, against lone adatoms": {"r²SCAN+rVV10": 1.46, "RPBE": 1.54, "PBEsol": 1.73}, "binding of the last atom, against a lone adatom": {"r²SCAN+rVV10": 2.08, "RPBE": 2.05, "PBEsol": 2.33}, "energy per atom over the bulk metal": {"r²SCAN+rVV10": 2.54, "RPBE": 2.42, "PBEsol": 2.5}, "binding per atom, against free atoms": {"r²SCAN+rVV10": 3.45, "RPBE": 3.23, "PBEsol": 4.62}}, "agreement_on_the_sign": {"binding per atom, against lone adatoms": "all 3 methods agree"}, "forms_not_found": {"heaped": "Of the heaped structures that r²SCAN+rVV10 followed, 1 became flat."}, "structures_in_r²SCAN+rVV10": {"surface_cell_ang": [[10.77, 0.0], [0.0, 10.77]], "flat": {"shape": "planar", "raised_atoms": 0, "distances_between_neighbours_ang": [2.29, 2.29, 3.11], "each_atom's_nearest_in_the_slab_ang": ["N 2.03", "N 2.01", "N 2.03"], "heights_over_the_clean_slab's_highest_atom_but_H_ang": [1.93, 1.88, 1.93], "largest_move_of_a_slab_atom_but_H_ang": 0.16, "bader_charge_e": 0.14, "atoms'_Hirshfeld_moments_muB": [0.8, 0.2, 0.8], "moment_of_the_cell_muB": 2.0, "work_function_eV": 3.46, "binding_within_the_cluster_lifted_off_and_frozen_eV": 4.07, "binding_of_that_frozen_cluster_to_the_slab_eV": 6.29, "distance_to_its_periodic_image_ang": 7.7, "atoms_from_its_middle_ang": ["Mo -1.42 -0.86 0.01", "Mo -0.22 1.10 -0.03", "Mo 1.64 -0.24 0.02"], "nearest_slab_atoms_ang": ["N -0.28 1.41 -2.01", "N -1.94 -1.10 -1.93", "N 2.21 -0.28 -1.93", "Ti 0.17 -0.82 -2.00", "Ti 1.88 1.88 -1.96", "Ti -2.45 1.02 -1.96", "Ti -1.51 -3.25 -2.03", "Ti 2.66 -2.41 -2.03", "Ti -0.70 3.53 -2.04", "Ti -4.04 -1.55 -2.02"]}}, "lone_adatom": {"binding_against_the_free_atom_eV": {"r²SCAN+rVV10": 1.99, "RPBE": 1.69, "PBEsol": 2.89}, "in_r²SCAN+rVV10": {"each_atom's_nearest_in_the_slab_ang": ["N 1.91"], "heights_over_the_clean_slab's_highest_atom_but_H_ang": [1.76], "largest_move_of_a_slab_atom_but_H_ang": 0.15, "bader_charge_e": -0.14, "atoms'_Hirshfeld_moments_muB": [1.7], "moment_of_the_cell_muB": 0.9, "work_function_eV": 2.79}}, "free_atom's_unpaired_electrons": {"r²SCAN+rVV10": 6.0, "RPBE": 6.0, "PBEsol": 6.0}, "bulk_metal_cohesive_energy_eV": {"r²SCAN+rVV10": 5.99, "RPBE": 5.65, "PBEsol": 7.12}, "clean_slab_in_r²SCAN+rVV10": {"work_function_eV": 2.77}, "other_runs": "Those of the lone adatom, the clean slab and the other references are in this pair's record of two atoms, and each smaller cluster's in its own.", "run_times": ["relaxations with a learned potential, and not DFT, 3 runs (107 atoms): 2 to 12 s each on one shared H100.", "search for a cluster's structures on the learned potential PET-MAD-S v1.6.0 (107 atoms): 328 s on 8 vCPUs (Intel Xeon).", "search for a cluster's structures on the learned potential PET-OMat-S v1.0.0 (107 atoms): 292 s on 8 vCPUs (AMD EPYC).", "r²SCAN+rVV10 points of a first look at a cluster, in the DFT code, 3 runs (107 atoms): 144 to 147 s each on 16 vCPUs (AMD EPYC).", "r²SCAN+rVV10 points of a first look at a cluster (first steps chosen on PET-MAD-S v1.6.0, corrected to them), in the DFT code, 4 runs (107 atoms): 168 to 331 s each on 16 vCPUs (AMD EPYC, Intel Xeon).", "r²SCAN+rVV10 points of a first look at a cluster (first steps chosen on PET-OMat-S v1.0.0, corrected to them), in the DFT code (107 atoms): 157 s on 16 vCPUs (AMD EPYC).", "r²SCAN+rVV10 points that relax a cluster (first steps chosen on PET-MAD-S v1.6.0, corrected to them), in the DFT code (107 atoms): 692 s on 16 vCPUs (AMD EPYC).", "r²SCAN+rVV10 points that relax a cluster, with the search for lower states (first steps chosen on PET-OMat-S v1.0.0, corrected to them), in the DFT code (107 atoms): 486 s on 32 vCPUs (AMD EPYC).", "RPBE points that relax a cluster, with the search for lower states (first steps chosen on PET-OMat-S v1.0.0, corrected to them), in the DFT code (107 atoms): 426 s on 32 vCPUs (AMD EPYC).", "PBEsol points that relax a cluster, with the search for lower states (first steps chosen on PET-OMat-S v1.0.0, corrected to them), in the DFT code (107 atoms): 744 s on 32 vCPUs (AMD EPYC).", "r²SCAN+rVV10 single points of a cluster lifted off its slab, with the search for lower states, in the DFT code (3 atoms): 104 s on 8 vCPUs (AMD EPYC)."]}